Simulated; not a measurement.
{"material": "R-3 ScCl₃(0001) on P-3m1 BaMg₂Sb₂(0001)", "family": "junctions of semiconductors and insulators", "design": {"substrate": "BaMg2Sb2", "film": "ScCl3", "fit": 1}, "method": "One abrupt interface between two stoichiometric slabs in vacuum, at 0 K, with the film strained to the substrate. Indices are on the axes of each space group's standard setting. Each crystal was relaxed beforehand in r²SCAN+rVV10 in VASP. The learned potential PET-MAD ranked its faces and endings, and with D3 chose the arrangement, and but for magnetic metals and some other magnets set the film's thinning and inner displacements and each slab's far face, which DFT holds as they are. r²SCAN+rVV10 in our DFT code (PAW, 480 eV, dipole correction) relaxed up to 6 Å on each side of the interface, and the same atoms of each slab alone, for up to three pairs of endings. The values are those of the pair with the highest work of separation less the cost of its two cuts, which is the potential's less what the bare slabs gain in DFT. Band edges are those of the unstrained bulk crystals in HSE06, plus any spin–orbit shift from r²SCAN in VASP, lined up by the atoms' potentials in each slab's middle, and followed to the interface along any field there.", "check_against_measurements": {"summary": "The valence offsets were compared with published measurements on 103 pairs, whatever face was measured, and the conduction offsets on 40, many of them derived from measured gaps. They were 0.91 and 0.93 eV off (root mean square). Half of the valence offsets were within 0.38 eV, but 19 missed by over 1 eV, and the worst by 3.9 eV. Sorted afterwards, those with a face that is said to be made neutral by a partly filled plane, or with a warning of a field, did no better than predicting no change, and those with a gap of over 6 eV were about 1.2 eV off. The work and the dipole are unchecked. About a fifth of the library was added after this comparison: most of its magnets, ordered alloys and semimetals, every crystal of over 24 atoms, and those with Pr, Nd or a noble gas.", "properties": {"valence offset": {"bar": "missed, with a mean error in a change of 0.92 eV, against a bar of 0.35 and 1.76 for predicting no change", "least_change_taken_as_resolved": "0.95 eV"}, "conduction offset": {"bar": "missed, with a mean error in a change of 0.70 eV, against a bar of 0.35 and 1.42 for predicting no change", "least_change_taken_as_resolved": "0.95 eV"}}}, "known_limit": "Our DFT code often warns that a k-mesh, which is shifted off Γ, lacks the crystal's symmetry. For 107 bulk crystals with that warning, the HSE06 gaps were within 0.1 eV of VASP's. Its effect on the slabs is untested.", "warnings": ["Nothing tests how far the two crystals would react in time, or whether this interface could be grown. Other faces, endings or oxygen contents can give very different values."], "substrate": {"formula": "BaMg2Sb2", "space_group": "P-3m1", "lattice_lengths_A": [4.776, 4.776, 8.149], "face": "(0001)", "cells_in_the_ending": 1, "outer_planes_before_relaxing": "Mg, Sb at 0.9 Å", "on_the_relaxed_bare_face": "each element's outermost atom lies at a depth of 0.0 Å for Mg, 0.5 Å for Sb and 2.8 Å for Ba", "hse06_gap_eV": 1.17, "r2scan_rvv10_gap_without_spin_orbit_coupling_eV": 1.16, "spin_orbit_coupling_included": true, "bare_ionisation_energy_eV": 4.18, "bare_electron_affinity_eV": 3.01}, "film": {"formula": "ScCl3", "space_group": "R-3", "lattice_lengths_A": [6.348, 6.348, 17.608], "face": "(0001)", "cells_in_the_ending": 1, "outer_planes_before_relaxing": "Cl₃, Sc₂ at 1.4 Å, Cl₃ at 2.8 Å", "on_the_relaxed_bare_face": "each element's outermost atom lies at a depth of 0.0 Å for Cl and 1.4 Å for Sc", "note": "The lattice lengths are the unstrained crystal's, and the bare levels the strained film's.", "hse06_gap_eV": 5.15, "r2scan_rvv10_gap_without_spin_orbit_coupling_eV": 4.08, "spin_orbit_coupling_included": false, "bare_ionisation_energy_eV": 8.87, "bare_electron_affinity_eV": 3.72}, "fit": "4 cells of ScCl₃(0001) on 7 of BaMg₂Sb₂(0001), with [11-20] along [5-4-10], in 138.3 Å² and 233 atoms; the film is strained by −0.5% and −0.5% in the plane and +0.4% along its normal", "values": {"valence_offset_eV": -4.53, "conduction_offset_eV": -0.54, "work_of_separation_J_per_m2": 0.22, "shortest_distance_across_A": 2.82, "interface_dipole_eV": 0.16, "alignment": "staggered (type II), with the lower conduction edge in ScCl₃ and the higher valence edge in BaMg₂Sb₂"}, "standard_errors": {}, "definitions": {"valence_offset_eV": "The film's valence edge less the substrate's.", "conduction_offset_eV": "The film's conduction edge less the substrate's.", "work_of_separation_J_per_m2": "The energy to part the interface into two relaxed slabs, with the film still strained.", "shortest_distance_across_A": "The shortest distance between an atom of the substrate and one of the film.", "interface_dipole_eV": "How far joining raises the film's levels against the substrate's, from where a common vacuum level puts them."}, "search": ["the learned potential PET-MAD, with D3's dispersion, relaxed 32 placings, and has a work of separation of 0.38 J/m² for this one", "BaMg₂Sb₂ ends, before relaxing and in one cell of its face, in Mg, Sb at 0.9 Å", "ScCl₃ ends, before relaxing and in one cell of its face, in Cl₃, Sc₂ at 1.4 Å, Cl₃ at 2.8 Å"], "other_endings": [], "bonding": "shortest distance across 2.82 Å (Cl–Mg, the film's atom first); contacts within 1.17 times their covalent radii and 0.7 Å of both atoms' shortest: Cl–Mg 0.7 per nm² at 2.82 Å", "structure": {"cell_A": [[-2.388, 12.408, 0.0], [-9.552, -8.272, 0.0], [0.0, 0.0, 60.48]], "symbols": "Mg Sb Ba Sb Mg Mg Sb Ba Sb Mg Mg Sb Ba Sb Mg Mg Sb Ba Sb Mg Mg Sb Ba Sb Mg Mg Sb Ba Sb Mg Mg Sb Ba Sb Mg Mg Sb Ba Sb Mg Mg Sb Ba Sb Mg Mg Sb Ba Sb Mg Mg Sb Ba Sb Mg Mg Sb Ba Sb Mg Mg Sb Ba Sb Mg Mg Sb Ba Sb Mg Mg Sb Ba Sb Mg Mg Sb Ba Sb Mg Mg Sb Ba Sb Mg Mg Sb Ba Sb Mg Mg Sb Ba Sb Mg Mg Sb Ba Sb Mg Mg Sb Ba Sb Mg Cl Cl Cl Sc Sc Cl Cl Cl Cl Cl Cl Sc Sc Cl Cl Cl Cl Cl Cl Sc Sc Cl Cl Cl Cl Cl Cl Sc Sc Cl Cl Cl Cl Cl Cl Sc Sc Cl Cl Cl Cl Cl Cl Sc Sc Cl Cl Cl Cl Cl Cl Sc Sc Cl Cl Cl Cl Cl Cl Sc Sc Cl Cl Cl Cl Cl Cl Sc Sc Cl Cl Cl Cl Cl Cl Sc Sc Cl Cl Cl Cl Cl Cl Sc Sc Cl Cl Cl Cl Cl Cl Sc Sc Cl Cl Cl Cl Cl Cl Sc Sc Cl Cl Cl Cl Cl Cl Sc Sc Cl Cl Cl Cl Cl Cl Sc Sc Cl Cl Cl Cl Cl Cl Sc Sc Cl Cl Cl", "substrate_atoms": 105, "positions_from_the_learned_potential_A": [[-4.78, -2.76, 7.49], [-7.17, -1.38, 8.02], [-7.16, -4.13, 10.32], [-4.78, -2.76, 12.51], [-7.16, -1.38, 13.38], [-4.78, -2.76, 15.4], [-7.16, -1.38, 16.28], [-7.16, -4.14, 18.47], [-4.78, -2.76, 20.66], [-7.16, -1.38, 21.53], [-4.78, -2.76, 23.55], [-7.16, -1.38, 24.43], [-7.17, -4.14, 26.65], [-4.8, -2.75, 28.81], [-7.21, -1.41, 29.6], [-7.17, 1.38, 7.49], [-9.55, 2.76, 8.02], [-9.55, 0.0, 10.32], [-7.16, 1.38, 12.51], [-9.55, 2.76, 13.38], [-7.16, 1.38, 15.4], [-9.55, 2.76, 16.28], [-9.55, -0.0, 18.47], [-7.16, 1.38, 20.66], [-9.55, 2.76, 21.53], [-7.16, 1.38, 23.55], [-9.55, 2.76, 24.43], [-9.55, -0.01, 26.65], [-7.18, 1.36, 28.86], [-9.56, 2.77, 29.47], [-2.39, 1.38, 7.49], [-4.78, 2.76, 8.02], [-4.77, 0.0, 10.32], [-2.39, 1.38, 12.51], [-4.78, 2.76, 13.38], [-2.39, 1.38, 15.4], [-4.78, 2.76, 16.28], [-4.78, -0.0, 18.47], [-2.39, 1.38, 20.66], [-4.78, 2.76, 21.53], [-2.39, 1.38, 23.55], [-4.78, 2.76, 24.43], [-4.79, -0.0, 26.66], [-2.37, 1.36, 28.84], [-4.77, 2.75, 29.46], [-4.78, 5.52, 7.49], [-7.17, 6.89, 8.02], [-7.16, 4.14, 10.32], [-4.78, 5.51, 12.51], [-7.16, 6.89, 13.38], [-4.78, 5.51, 15.4], [-7.16, 6.89, 16.28], [-7.16, 4.14, 18.47], [-4.78, 5.51, 20.66], [-7.16, 6.89, 21.53], [-4.78, 5.51, 23.55], [-7.16, 6.89, 24.43], [-7.16, 4.15, 26.66], [-4.78, 5.53, 28.87], [-7.18, 6.93, 29.6], [-9.56, 5.52, 7.49], [-9.55, -5.51, 8.02], [-9.55, -8.27, 10.32], [-9.55, 5.51, 12.51], [-9.55, -5.51, 13.38], [-9.55, 5.51, 15.4], [-9.55, -5.51, 16.28], [0.0, 0.0, 18.47], [-9.55, 5.51, 20.66], [-9.55, -5.51, 21.53], [-9.55, 5.51, 23.55], [-9.55, -5.51, 24.43], [-9.55, -8.26, 26.65], [-9.54, 5.52, 28.8], [-9.52, -5.53, 29.6], [-9.56, -2.76, 7.49], [-2.39, 6.89, 8.02], [-2.39, 4.14, 10.32], [-9.55, -2.76, 12.51], [-2.39, 6.89, 13.38], [-9.55, -2.76, 15.4], [-2.39, 6.89, 16.28], [-2.39, 4.14, 18.47], [-9.55, -2.76, 20.66], [-2.39, 6.89, 21.53], [-9.55, -2.76, 23.55], [-2.39, 6.89, 24.43], [-2.39, 4.13, 26.66], [-9.55, -2.78, 28.8], [-2.37, 6.87, 29.48], [-2.39, 9.65, 7.49], [-2.39, -1.38, 8.02], [-4.77, 8.28, 10.32], [-2.39, 9.65, 12.51], [-2.39, -1.38, 13.38], [-2.39, 9.65, 15.4], [-2.39, -1.38, 16.28], [-4.78, 8.27, 18.47], [-2.39, 9.65, 20.66], [-2.39, -1.38, 21.53], [-2.39, 9.65, 23.55], [-2.39, -1.38, 24.43], [-4.79, 8.27, 26.65], [-2.39, 9.64, 28.81], [-2.41, -1.39, 29.46], [-9.43, -3.36, 52.99], [-0.83, 1.51, 52.99], [-3.3, 4.03, 52.99], [-1.34, 3.49, 51.57], [-4.92, 2.8, 51.57], [-1.61, 5.51, 50.15], [-9.0, -5.56, 50.15], [-2.95, 2.24, 50.16], [-3.45, 4.22, 47.09], [-5.61, 7.01, 47.09], [-2.11, 7.49, 47.09], [-6.11, 9.0, 45.67], [-3.72, 6.24, 45.66], [-5.19, 4.82, 44.25], [-4.22, 8.23, 44.25], [-1.75, 5.68, 44.25], [-1.06, 1.46, 41.19], [-3.22, 4.26, 41.19], [-9.28, -3.54, 41.19], [-3.72, 6.24, 39.77], [-1.34, 3.48, 39.77], [-4.0, 8.26, 38.35], [-1.83, 5.47, 38.35], [-5.33, 4.99, 38.35], [-9.33, -3.37, 35.21], [-0.86, 1.52, 35.26], [-3.27, 4.12, 35.4], [-1.39, 3.54, 33.93], [-4.92, 2.81, 34.11], [-1.64, 5.56, 32.47], [-9.1, -5.57, 32.33], [-3.03, 2.29, 32.56], [-10.62, 2.84, 52.99], [-2.02, 7.72, 52.99], [-4.49, 10.24, 52.99], [-2.53, 9.69, 51.57], [-6.11, 9.0, 51.57], [-2.8, 11.71, 50.15], [-10.19, 0.64, 50.15], [-4.14, 8.45, 50.16], [-4.64, 10.43, 47.09], [-4.42, 0.81, 47.09], [-0.92, 1.29, 47.09], [-4.92, 2.8, 45.67], [-2.53, 0.04, 45.66], [-4.0, -1.39, 44.25], [-3.03, 2.02, 44.25], [-2.95, 11.89, 44.25], [-2.25, 7.67, 41.19], [-4.42, 10.46, 41.19], [-10.47, 2.67, 41.19], [-2.53, 0.04, 39.77], [-2.53, 9.69, 39.77], [-2.81, 2.06, 38.35], [-3.03, 11.68, 38.35], [-4.14, -1.21, 38.35], [-10.62, 2.86, 35.3], [-2.0, 7.69, 35.29], [-4.49, 10.23, 35.3], [-2.52, 9.69, 33.92], [-6.08, 8.98, 33.89], [-2.79, 11.7, 32.44], [-10.17, 0.66, 32.45], [-4.13, 8.45, 32.44], [-4.65, 0.77, 52.99], [-5.6, -2.62, 52.99], [-8.07, -0.1, 52.99], [-6.11, -0.65, 51.57], [-9.69, -1.34, 51.57], [-6.38, 1.37, 50.15], [-4.22, -1.43, 50.15], [-7.73, -1.89, 50.16], [-8.22, 0.09, 47.09], [-10.39, 2.88, 47.09], [-6.89, 3.36, 47.09], [-10.89, 4.86, 45.67], [-8.5, 2.11, 45.66], [-9.97, 0.68, 44.25], [-9.0, 4.09, 44.25], [-6.53, 1.55, 44.25], [-5.83, -2.67, 41.19], [-8.0, 0.12, 41.19], [-4.5, 0.6, 41.19], [-8.5, 2.11, 39.77], [-6.11, -0.65, 39.77], [-8.78, 4.13, 38.35], [-6.61, 1.34, 38.35], [-10.11, 0.86, 38.35], [-4.58, 0.74, 35.42], [-5.64, -2.71, 35.23], [-8.05, -0.1, 35.3], [-6.03, -0.62, 33.97], [-9.66, -1.31, 33.89], [-6.34, 1.41, 32.61], [-4.15, -1.38, 32.51], [-7.65, -1.79, 32.36], [-5.84, 6.98, 52.99], [-6.8, 3.58, 52.99], [-9.27, 6.1, 52.99], [-7.31, 5.56, 51.57], [-10.89, 4.86, 51.57], [-7.58, 7.57, 50.15], [-5.42, 4.78, 50.15], [-8.92, 4.31, 50.16], [-9.42, 6.29, 47.09], [-9.19, -3.33, 47.09], [-5.69, -2.85, 47.09], [-9.69, -1.34, 45.67], [-7.3, -4.1, 45.66], [-8.78, -5.52, 44.25], [-7.8, -2.11, 44.25], [-7.72, 7.75, 44.25], [-7.03, 3.53, 41.19], [-9.19, 6.33, 41.19], [-5.69, 6.8, 41.19], [-7.3, -4.1, 39.77], [-7.3, 5.55, 39.77], [-7.58, -2.08, 38.35], [-7.8, 7.54, 38.35], [-8.92, -5.35, 38.35], [-5.85, 6.97, 35.3], [-6.86, 3.56, 35.43], [-9.33, 6.2, 35.23], [-7.32, 5.5, 33.97], [-10.92, 4.86, 33.89], [-7.5, 7.48, 32.36], [-5.42, 4.72, 32.59], [-8.92, 4.24, 32.51]], "relaxed_positions_A": [[-4.78, -2.76, 7.49], [-7.17, -1.38, 8.02], [-7.16, -4.13, 10.32], [-4.78, -2.76, 12.51], [-7.16, -1.38, 13.38], [-4.78, -2.76, 15.4], [-7.16, -1.38, 16.28], [-7.16, -4.14, 18.47], [-4.78, -2.76, 20.66], [-7.16, -1.38, 21.53], [-4.78, -2.76, 23.55], [-7.16, -1.38, 24.43], [-7.16, -4.14, 26.63], [-4.79, -2.75, 28.85], [-7.2, -1.4, 29.57], [-7.17, 1.38, 7.49], [-9.55, 2.76, 8.02], [-9.55, 0.0, 10.32], [-7.16, 1.38, 12.51], [-9.55, 2.76, 13.38], [-7.16, 1.38, 15.4], [-9.55, 2.76, 16.28], [-9.55, 0.0, 18.47], [-7.16, 1.38, 20.66], [-9.55, 2.76, 21.53], [-7.16, 1.38, 23.55], [-9.55, 2.76, 24.43], [-9.55, -0.01, 26.62], [-7.18, 1.37, 28.89], [-9.55, 2.77, 29.47], [-2.39, 1.38, 7.49], [-4.78, 2.76, 8.02], [-4.77, 0.0, 10.32], [-2.39, 1.38, 12.51], [-4.78, 2.76, 13.38], [-2.39, 1.38, 15.4], [-4.78, 2.76, 16.28], [-4.78, 0.0, 18.47], [-2.39, 1.38, 20.66], [-4.78, 2.76, 21.53], [-2.39, 1.38, 23.55], [-4.78, 2.76, 24.43], [-4.78, -0.0, 26.63], [-2.37, 1.37, 28.88], [-4.77, 2.75, 29.46], [-4.78, 5.52, 7.49], [-7.17, 6.89, 8.02], [-7.16, 4.14, 10.32], [-4.78, 5.51, 12.51], [-7.16, 6.89, 13.38], [-4.78, 5.51, 15.4], [-7.16, 6.89, 16.28], [-7.16, 4.14, 18.47], [-4.78, 5.51, 20.66], [-7.16, 6.89, 21.53], [-4.78, 5.51, 23.55], [-7.16, 6.89, 24.43], [-7.16, 4.14, 26.63], [-4.78, 5.53, 28.9], [-7.17, 6.93, 29.58], [-9.56, 5.52, 7.49], [-9.55, -5.51, 8.02], [-9.55, -8.27, 10.32], [-9.55, 5.51, 12.51], [-9.55, -5.51, 13.38], [-9.55, 5.51, 15.4], [-9.55, -5.51, 16.28], [0.0, 0.0, 18.47], [-9.55, 5.51, 20.66], [-9.55, -5.51, 21.53], [-9.55, 5.51, 23.55], [-9.55, -5.51, 24.43], [-9.55, -8.26, 26.62], [-9.54, 5.53, 28.85], [-9.53, -5.53, 29.58], [-9.56, -2.76, 7.49], [-2.39, 6.89, 8.02], [-2.39, 4.14, 10.32], [-9.55, -2.76, 12.51], [-2.39, 6.89, 13.38], [-9.55, -2.76, 15.4], [-2.39, 6.89, 16.28], [-2.39, 4.14, 18.47], [-9.55, -2.76, 20.66], [-2.39, 6.89, 21.53], [-9.55, -2.76, 23.55], [-2.39, 6.89, 24.43], [-2.38, 4.13, 26.63], [-9.55, -2.78, 28.84], [-2.38, 6.88, 29.48], [-2.39, 9.65, 7.49], [-2.39, -1.38, 8.02], [-4.77, 8.28, 10.32], [-2.39, 9.65, 12.51], [-2.39, -1.38, 13.38], [-2.39, 9.65, 15.4], [-2.39, -1.38, 16.28], [-4.78, 8.27, 18.47], [-2.39, 9.65, 20.66], [-2.39, -1.38, 21.53], [-2.39, 9.65, 23.55], [-2.39, -1.38, 24.43], [-4.79, 8.27, 26.63], [-2.39, 9.65, 28.86], [-2.4, -1.39, 29.47], [-9.42, -3.36, 53.02], [-0.82, 1.51, 53.02], [-3.29, 4.03, 53.02], [-1.33, 3.49, 51.6], [-4.91, 2.8, 51.6], [-1.6, 5.51, 50.18], [-8.99, -5.56, 50.18], [-2.94, 2.24, 50.18], [-3.44, 4.22, 47.12], [-5.6, 7.02, 47.12], [-2.11, 7.49, 47.12], [-6.11, 9.0, 45.7], [-3.72, 6.24, 45.69], [-5.19, 4.82, 44.28], [-4.22, 8.23, 44.27], [-1.75, 5.68, 44.27], [-1.05, 1.47, 41.22], [-3.22, 4.26, 41.22], [-9.27, -3.54, 41.22], [-3.72, 6.24, 39.8], [-1.33, 3.49, 39.8], [-3.99, 8.26, 38.38], [-1.83, 5.47, 38.38], [-5.33, 5.0, 38.38], [-9.33, -3.36, 35.24], [-0.83, 1.53, 35.3], [-3.26, 4.1, 35.41], [-1.36, 3.53, 33.92], [-4.91, 2.8, 34.08], [-1.63, 5.56, 32.5], [-9.08, -5.57, 32.37], [-3.0, 2.27, 32.57], [-10.61, 2.84, 53.02], [-2.02, 7.72, 53.02], [-4.49, 10.24, 53.02], [-2.52, 9.69, 51.6], [-6.11, 9.0, 51.6], [-2.8, 11.71, 50.18], [-10.19, 0.64, 50.18], [-4.14, 8.45, 50.18], [-4.63, 10.43, 47.12], [-4.41, 0.81, 47.12], [-0.91, 1.29, 47.12], [-4.91, 2.8, 45.7], [-2.52, 0.04, 45.69], [-3.99, -1.39, 44.28], [-3.02, 2.03, 44.27], [-2.94, 11.89, 44.27], [-2.25, 7.67, 41.22], [-4.41, 10.46, 41.22], [-10.46, 2.67, 41.22], [-2.52, 0.04, 39.8], [-2.52, 9.69, 39.8], [-2.8, 2.06, 38.38], [-3.02, 11.68, 38.38], [-4.13, -1.21, 38.38], [-10.63, 2.87, 35.32], [-1.98, 7.71, 35.31], [-4.48, 10.21, 35.32], [-2.51, 9.69, 33.91], [-6.08, 8.98, 33.88], [-2.8, 11.7, 32.46], [-10.16, 0.67, 32.47], [-4.12, 8.44, 32.46], [-4.64, 0.78, 53.02], [-5.6, -2.62, 53.02], [-8.07, -0.1, 53.02], [-6.11, -0.65, 51.6], [-9.69, -1.34, 51.6], [-6.38, 1.37, 50.18], [-4.22, -1.43, 50.18], [-7.72, -1.89, 50.18], [-8.22, 0.09, 47.12], [-10.38, 2.88, 47.12], [-6.88, 3.36, 47.12], [-10.88, 4.87, 45.7], [-8.49, 2.11, 45.69], [-9.96, 0.68, 44.28], [-8.99, 4.09, 44.27], [-6.52, 1.55, 44.27], [-5.83, -2.67, 41.22], [-7.99, 0.12, 41.22], [-4.49, 0.6, 41.22], [-8.49, 2.11, 39.8], [-6.11, -0.65, 39.8], [-8.77, 4.13, 38.38], [-6.61, 1.34, 38.38], [-10.1, 0.86, 38.38], [-4.59, 0.75, 35.43], [-5.62, -2.7, 35.27], [-8.04, -0.11, 35.33], [-6.04, -0.63, 33.96], [-9.65, -1.31, 33.88], [-6.34, 1.41, 32.61], [-4.15, -1.39, 32.53], [-7.65, -1.81, 32.39], [-5.84, 6.98, 53.02], [-6.79, 3.58, 53.02], [-9.26, 6.1, 53.02], [-7.3, 5.56, 51.6], [-10.88, 4.87, 51.6], [-7.57, 7.58, 50.18], [-5.41, 4.78, 50.18], [-8.91, 4.31, 50.18], [-9.41, 6.29, 47.12], [-9.19, -3.32, 47.12], [-5.69, -2.85, 47.12], [-9.69, -1.34, 45.7], [-7.3, -4.1, 45.69], [-8.77, -5.52, 44.28], [-7.8, -2.11, 44.27], [-7.72, 7.75, 44.27], [-7.02, 3.53, 41.22], [-9.19, 6.33, 41.22], [-5.69, 6.8, 41.22], [-7.3, -4.1, 39.8], [-7.3, 5.55, 39.8], [-7.58, -2.08, 38.38], [-7.8, 7.54, 38.38], [-8.91, -5.34, 38.38], [-5.84, 6.97, 35.32], [-6.84, 3.57, 35.44], [-9.31, 6.18, 35.26], [-7.31, 5.51, 33.95], [-10.91, 4.86, 33.88], [-7.5, 7.49, 32.39], [-5.4, 4.73, 32.59], [-8.91, 4.24, 32.53]], "largest_force_eV_per_A": 0.015}, "run_times": ["structure search with the learned potential PET-MAD and D3 (233 atoms): 174 s on 16 vCPUs (AMD EPYC).", "r²SCAN+rVV10 potentials and edges of a bulk crystal in our DFT code, 2 runs (5 to 8 atoms): 6 to 7 s each on 16 vCPUs (AMD EPYC).", "HSE06 band edges of a bulk crystal in our DFT code, 2 runs (5 to 8 atoms): 8 to 12 s each on 16 vCPUs (AMD EPYC).", "r²SCAN+rVV10 relaxation of a slab in our DFT code, 3 runs (105 to 233 atoms): 88 to 1,031 s each on 16 vCPUs (AMD EPYC, Intel Xeon).", "r²SCAN+rVV10 single point of a slab in our DFT code, 3 runs (105 to 233 atoms): 45 to 512 s each on 16 vCPUs (AMD EPYC, Intel Xeon)."]}